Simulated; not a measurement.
{"formula": "Pd7Cu2", "space_group": "P-31m", "property": "orbital make-up of the electronic states", "method": {"name": "r²SCAN, with Löwdin's projections of the states", "program": "our DFT code", "known_error": "In our tests on 61 crystals, our DFT code and VASP agreed within 0.05 eV on a centre and 1 point on a share nine times in ten, but another choice of orbitals often changes a share by 10 to 60% of itself, and typically moves a centre by 0.1 eV, or by 0.3 for an early metal's d and 0.7 for a metal's p."}, "notes": ["Our DFT code projects the states on free atoms' orbitals, made orthogonal by Löwdin's method, and our own script averages over energy, so counts and shares are approximate.", "A shell's centre is the mean energy of the middle 80% of its filled states, over all its element's atoms, and its marks are the means around their 10% and 90% points. Its count includes its share of the bonds, so a formally empty shell has one too.", "Energies are from the Fermi level, and states are counted down to −12 eV. A shell may have gaps between its marks, so its centre is a mean and needn't be a level. Weight in a distant band can pull a mark far out, and the centre too.", "Densities of states are of both spins, and are converged to about 5%, except beside narrow peaks and in dips. Those at the Fermi level are averaged over about 0.1 eV, so beside a steep edge they take in its tail.", "The rest of the states lies in shells that aren't named, such as most elements' outer s, or in no orbital, as between the atoms. Most metals' empty p shells aren't projected on, so their neighbours' counts and shares take in part of that weight."], "caution": "The crystal's structure or ground state is in some doubt; see the notes after the results.", "values": {"filled_shells": {"Pd 4d": {"electrons_per_atom": 9.3, "centre_eV": -2.57, "lower_mark_eV": -4.7, "upper_mark_eV": -0.5}, "Cu 3d": {"electrons_per_atom": 9.8, "centre_eV": -1.91, "lower_mark_eV": -3.5, "upper_mark_eV": -0.7}}, "states_at_the_fermi_level_per_eV_per_atom": 1.26, "mean_states_per_eV_per_atom_in_ranges_from_the_fermi_level": {"−1.5 to 0 eV": 2.0, "−0.3 to 0 eV": 1.7, "0 to 0.3 eV": 0.84, "0 to 1.5 eV": 0.37}, "shares_at_the_fermi_level_percent": {"Pd 4d": 87, "Cu 3d": 7, "the rest": 6}, "states_at_the_fermi_level_per_eV_per_atom_of_its_element": {"Pd 4d": 1.4, "Cu 3d": 0.4}}, "structure": {"cell": {"a": 4.721, "c": 6.644}, "sites": [["Pd", "1a", 0, 0, 0], ["Pd", "6k", 0.3362, 0, 0.3259], ["Cu", "2c", "1/3", "2/3", 0]], "relaxed_in": "r²SCAN", "starting_structure": "a guess, made by putting other elements into a known structure and scaling its cell"}, "ground_state": {"method": "r²SCAN", "program": "our DFT code", "energy_above_hull_meV_per_atom": 13, "magnetic_order": "none"}, "notes_on_the_results": {"notes": ["Within 1.5 eV of the Fermi level the density of states, per eV and atom and averaged over about 0.1 eV, is highest (2.48) at the lower end of that range. Within 1.5 eV of the Fermi level it is lowest (0.24) at +0.90 eV.", "The remaining notes are on the crystal's structure and ground state.", "Another structure of this formula, one built by analogy with a form of Pd₄Pt₃Cu₂, in space group C2/m, lies 7 meV per atom below the crystal."]}, "run_times": {"this_property": ["Our DFT code, r²SCAN single point with density of states (9 atoms, 486 k-points, 2,560-point k-mesh for the density of states): 30 s on 16 vCPUs (Intel Xeon)."]}}